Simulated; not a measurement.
{"subject": "Segregation of Bi to the Σ5 (310)[001] symmetric tilt boundary of Cu (fcc)", "series": ["Guests at the Σ5 (310)[001] symmetric tilt boundary of Cu (fcc), in which the guest changes", "Bi at the grain boundaries of Cu (fcc), in which the boundary changes", "Bi at the Σ5 (310)[001] symmetric tilt boundary of fcc metals, in which the host changes"], "method": "Plane-wave PAW r²SCAN, at a cutoff of 450 eV, with no spin–orbit coupling, zero-point energy or entropy. The periodic cell has 160 sites and one guest for every 0.81 nm² of the boundary, 9.1 Å from its images. Its size is fixed, and its second boundary, whose atoms are held, is 11.6 Å away. The learned potential PET-MAD proposed forms at the boundary from 22 starts. r²SCAN relaxed 6 of those forms, mostly the likeliest to be lowest. The perfect crystal, in a cell of 108 sites, was searched likewise. The starts had the guest both on sites and in holes, and an atom that it replaces goes to the perfect crystal. A guest beside a vacancy wasn't tried, and a large one may lie lower there. Relaxations ran to 0.015 eV/Å, looser than the program's default, on 4 k-points with a Gaussian smearing of 0.25 eV. Each energy is a single point on 32 k-points, at a smearing of 0.15 eV, with a search for lower electronic states, extrapolated to no smearing. In those the program solves a few k-points and interpolates to the rest, which isn't its default, and the search's trials take a coarser mesh. The other cells' meshes are about as dense. The other methods are such single points on r²SCAN's lowest structures, scaled to their own volume of Cu: PBEsol (360 eV, lengths × 0.9964) and RPBE (360 eV, lengths × 1.0269). Neighbours are an element's atoms up to 1.25 times as far as its nearest. A segregation energy is a form's energy less that of the guest's lowest form in the perfect crystal, so a negative one means that the boundary binds it. Whether the guest would dissolve or precipitate isn't tested.", "known_errors": "In our tests on 14 cases in metals, twice the area moved the lowest segregation energy by 0.04 eV on average (6% of the mean size, and at most 0.20 eV), and the change in the work of separation by 0.05 eV on average (5% of the mean size, and at most 0.39 eV). Harder searches on other potentials found a form over 0.05 eV lower, in the bulk or at the boundary, in none of 40 random cases, and on the faces in 1 of 40.", "lab_check": "This sort missed its lab check, of segregation energies in metals. Differences between guests' enthalpies in one metal were off by 0.43 eV, or 139% of their measured size. The median of three of our higher-energy boundaries stood for a polycrystal. Ours is the lowest site's energy at 0 K, while a measurement is made hot, and averages over many sites.", "clean_boundary": {"method": "r²SCAN", "crystal": "fcc", "sigma": 5, "disorientation_deg": 36.87, "energy_J_m2": 0.972, "excess_volume_A": 0.33, "work_of_separation_J_m2": 2.82, "roomiest_hole_radius_A": 2.03, "roomiest_hole_radius_in_the_bulk_A": 1.79, "repeat_in_coincidence_cells": 1, "found_by": "A search of 1,189 trials on interatomic potentials, ranked by the learned PET-MAD, varied the grains' slide, the boundary's number of atoms and its repeat, at the crystal's composition. r²SCAN relaxed the lowest candidates, and this is the lowest of those that ended soundly, or the simplest that ties with it."}, "in_the_perfect_crystal": [{"form": "in place of Cu", "r²SCAN": {"site_without_the_guest": {"neighbours": "12 Cu at a mean 2.53 Å", "Voronoi_volume_A3": 11.4}, "guest_to_neighbours_A": {"Cu": [2.67, 2.67, 2.67, 2.67, 2.67, 2.67, 2.67, 2.67, 2.67, 2.67, 2.67, 2.67]}, "guest_Voronoi_volume_A3": 13.4, "largest_move_of_the_host_A": 0.14, "guest_Bader_charge_e": 0.14}}], "at_the_boundary": [{"form": "in place of Cu, on the plane (the roomiest site)", "such_places_per_nm2": 4.95, "r²SCAN": {"site_without_the_guest": {"neighbours": "14 Cu at a mean 2.75 Å", "Voronoi_volume_A3": 14.1}, "guest_to_neighbours_A": {"Cu": [2.73, 2.73, 2.73, 2.73, 2.74, 2.74, 2.93, 2.93, 2.93, 2.93, 2.94, 2.95, 2.98, 2.98]}, "guest_Voronoi_volume_A3": 15.9, "largest_move_of_the_host_A": 0.14, "guest_Bader_charge_e": 0.26, "segregation_energy_eV": -1.56}}, {"form": "in place of Cu, 1.1 Å from the plane", "such_places_per_nm2": 9.89, "r²SCAN": {"site_without_the_guest": {"neighbours": "10 Cu at a mean 2.49 Å", "Voronoi_volume_A3": 11.9}, "guest_to_neighbours_A": {"Cu": [2.45, 2.61, 2.64, 2.64, 2.72, 2.74, 2.74, 2.77, 2.81, 2.82]}, "guest_Voronoi_volume_A3": 15.2, "largest_move_of_the_host_A": 0.35, "guest_Bader_charge_e": 0.12, "segregation_energy_eV": -0.87}}, {"form": "in place of Cu, on the plane (the tightest site)", "such_places_per_nm2": 4.95, "r²SCAN": {"site_without_the_guest": {"neighbours": "10 Cu at a mean 2.47 Å", "Voronoi_volume_A3": 11.4}, "guest_to_neighbours_A": {"Cu": [2.58, 2.59, 2.64, 2.64, 2.64, 2.64, 2.74, 2.74, 2.8, 2.8]}, "guest_Voronoi_volume_A3": 14.6, "largest_move_of_the_host_A": 0.33, "guest_Bader_charge_e": 0.07, "segregation_energy_eV": -0.74}}, {"form": "in place of Cu, 2.1 Å from the plane", "such_places_per_nm2": 9.89, "r²SCAN": {"site_without_the_guest": {"neighbours": "12 Cu at a mean 2.56 Å", "Voronoi_volume_A3": 11.8}, "guest_to_neighbours_A": {"Cu": [2.55, 2.6, 2.67, 2.68, 2.74, 2.74, 2.78, 2.78, 2.85, 2.85, 2.93, 2.94]}, "guest_Voronoi_volume_A3": 14.9, "largest_move_of_the_host_A": 0.36, "guest_Bader_charge_e": 0.14, "segregation_energy_eV": -0.65}}, {"form": "on a site of Cu, whose atom it has pushed into a hole, 2.1 Å from the plane", "such_places_per_nm2": 9.89, "r²SCAN": {"site_without_the_guest": {"neighbours": "12 Cu at a mean 2.56 Å", "Voronoi_volume_A3": 11.8}, "guest_off_that_site_A": 0.44, "guest_to_neighbours_A": {"Cu": [2.58, 2.63, 2.68, 2.69, 2.75, 2.84, 2.85, 2.88, 2.9, 2.98, 3.12, 3.14, 3.17, 3.18]}, "guest_Voronoi_volume_A3": 15.9, "largest_move_of_the_host_but_for_the_pushed_atom_A": 1.15, "guest_Bader_charge_e": 0.2, "segregation_energy_eV": -0.54}}, {"form": "in place of Cu, 2.7 Å from the plane", "such_places_per_nm2": 9.89, "r²SCAN": {"site_without_the_guest": {"neighbours": "12 Cu at a mean 2.55 Å", "Voronoi_volume_A3": 11.6}, "guest_off_that_site_A": 0.4, "guest_to_neighbours_A": {"Cu": [2.61, 2.61, 2.66, 2.66, 2.66, 2.72, 2.73, 2.79, 2.86, 2.87, 2.92, 2.95]}, "guest_Voronoi_volume_A3": 14.8, "largest_move_of_the_host_A": 0.51, "guest_Bader_charge_e": 0.15, "segregation_energy_eV": -0.4}}], "lowest_form": {"segregation_energy_eV": {"r²SCAN": -1.56, "PBEsol": -1.6, "RPBE": -1.36}, "agreement": "The methods agree on the sign. In r²SCAN, PBEsol and RPBE the boundary binds the guest. They span 0.24 eV, or 15% of the largest."}, "cohesion": {"method": "The cell is parted at the weakest cut that was found for the clean boundary (others may be as weak) by 13 Å of vacuum, with a dipole correction, and relaxed. The change in the work of separation is the guest's energy on the faces less that in its lowest form at the boundary (Rice and Wang's measure), so a positive one strengthens it and a negative one embrittles it. This is ideal brittle parting, with no plasticity, and it matters only as far as the guest gathers there. r²SCAN relaxed 3 of the potential's forms on the faces.", "lab_check": "This sort passed its lab check, of the sign of a guest's effect on cohesion in metals. Most of those measurements are loose, and the size of the change is unchecked.", "with_the_guest_in_its_lowest_form_on_or_just_under_either_face": {"form": "added, 1.1 Å beyond the outermost plane of a face", "r²SCAN": {"guest_to_neighbours_A": {"Cu": [2.71, 2.71, 2.73, 2.77, 2.78, 2.87]}, "largest_move_of_the_host_A": 0.08, "guest_Bader_charge_e": 0.03, "change_in_work_function_eV": -0.01, "segregation_energy_eV": -3.27}, "change_in_work_of_separation_eV_per_guest": {"r²SCAN": -1.71, "PBEsol": -1.47, "RPBE": -1.27}, "at_this_coverage": {"r²SCAN": {"J_m2": -0.34, "percent_of_the_clean_work": -12.0}}, "agreement": "The methods agree on the sign. In r²SCAN, PBEsol and RPBE it lowers the work of separation of the boundary. They span 0.44 eV, or 26% of the largest."}, "with_the_guest_left_where_that_cut_finds_it": {"form": "in place of Cu, 0.3 Å beyond the outermost plane of a face", "r²SCAN": {"site_without_the_guest": {"neighbours": "8 Cu at a mean 2.49 Å"}, "guest_off_that_site_A": 0.88, "guest_to_neighbours_A": {"Cu": [2.71, 2.71, 2.71, 2.71, 3.1, 3.11, 3.11, 3.13]}, "largest_move_of_the_host_A": 0.09, "guest_Bader_charge_e": 0.09, "change_in_work_function_eV": -0.1, "segregation_energy_eV": -2.83}, "change_in_work_of_separation_eV_per_guest": {"r²SCAN": -1.28, "PBEsol": -1.1, "RPBE": -0.9}, "at_this_coverage": {"r²SCAN": {"J_m2": -0.25, "percent_of_the_clean_work": -9.0}}, "agreement": "The methods agree on the sign. In r²SCAN, PBEsol and RPBE it lowers the work of this parting, which isn't the easiest. They span 0.38 eV, or 30% of the largest."}}, "structure": {"about": "The lowest form at the boundary, relaxed in r²SCAN, in Å, from the guest outwards. The boundary is normal to z.", "cell": [[7.151, 5.654, 0.0], [-7.151, 5.654, 0.0], [0.0, 0.0, 23.268]], "atoms": "Bi 0.00 0.00 0.00; Cu -1.90 1.56 1.19; Cu 1.90 1.56 -1.19; Cu 1.90 1.57 1.19; Cu -1.91 1.56 -1.19; Cu -1.85 -2.02 0.00; Cu 1.84 -2.03 0.00; Cu 1.83 -0.74 2.16; Cu 1.83 -0.74 -2.17; Cu -1.83 -0.74 2.16; Cu -1.83 -0.74 -2.17; Cu 0.00 0.98 -2.77; Cu 0.00 0.98 2.78; Cu 0.00 -2.51 1.60; Cu 0.00 -2.51 -1.60; Cu 3.58 -0.10 0.00; Cu -3.59 -0.10 0.00; Cu 0.00 3.24 -1.57; Cu 0.00 3.24 1.57; Cu 0.00 -1.30 3.84; Cu 0.00 -1.31 -3.84; Cu -1.82 3.75 0.00; Cu 1.81 3.76 0.00; Cu 3.56 -2.41 1.62; Cu 3.56 -2.41 -1.63; Cu -3.56 -2.41 1.62; Cu -3.56 -2.41 -1.63; Cu -3.60 0.92 2.77; Cu 3.59 0.92 -2.77; Cu 3.59 0.92 2.77; Cu 1.79 2.67 -3.34; Cu -3.60 0.92 -2.77; Cu -1.79 2.67 3.34; Cu -1.79 2.67 -3.34; Cu 1.79 2.67 3.34; Cu 1.81 -4.20 1.16; Cu -1.81 -4.20 -1.16; Cu 1.81 -4.20 -1.16; Cu -1.82 -4.20 1.16; Cu 1.79 0.38 4.43; Cu -1.79 0.38 4.43; Cu 1.79 0.38 -4.43; Cu -1.79 0.38 -4.43; Cu 1.78 -3.00 3.31; Cu 1.78 -3.00 -3.32; Cu -1.78 -3.00 3.32; Cu -1.78 -3.00 -3.32; Cu 0.00 2.09 -5.02; Cu 0.00 2.09 5.02; Cu 3.58 -1.31 3.88; Cu 3.58 -1.31 -3.88; Cu -3.58 -1.31 3.88; Cu -3.58 -1.32 -3.88; Cu 0.00 -4.75 2.72; Cu 0.00 -4.76 -2.72; Cu -0.01 5.56 0.00; Cu 0.00 4.33 -3.86; Cu 0.00 4.33 3.86; Cu 5.36 -0.75 2.13; Cu 5.36 -0.75 -2.13; Cu -5.36 -0.75 2.14; Cu -5.36 -0.75 -2.13; Cu 0.00 -0.19 6.11; Cu 0.00 -0.19 -6.12; Cu 1.78 -1.87 5.56; Cu 1.78 -1.87 -5.56; Cu -1.78 -1.87 -5.56; Cu -1.78 -1.87 5.56; Cu 0.00 -3.57 4.99; Cu 0.00 -3.58 -4.99; Cu 3.58 2.08 -5.01; Cu 3.58 2.08 5.01; Cu -3.59 2.08 5.01; Cu -3.59 2.08 -5.01; Cu 1.78 3.78 -5.58; Cu -1.79 3.78 5.58; Cu -1.79 3.78 -5.58; Cu 1.78 3.78 5.58; Cu 5.37 0.37 -4.43; Cu 5.38 0.37 4.43; Cu -5.38 0.37 4.42; Cu -5.38 0.37 -4.43; Cu 1.79 1.52 6.69; Cu 1.79 1.52 -6.69; Cu -1.79 1.52 6.69; Cu -1.79 1.52 -6.69; Cu 3.57 -0.18 6.12; Cu 3.57 -0.19 -6.12; Cu -3.58 -0.18 6.12; Cu -3.58 -0.18 -6.12; Cu 0.00 -2.44 -7.26; Cu 0.00 -2.44 7.26; Cu 0.00 3.22 -7.27; Cu 0.00 3.22 7.27; Cu 1.78 -0.75 7.82; Cu 1.78 -0.75 -7.82; Cu -1.79 -0.75 -7.82; Cu -1.79 -0.75 7.82; Cu 1.78 -4.14 6.68; Cu -1.79 -4.14 6.68; Cu 1.78 -4.14 -6.68; Cu -1.79 -4.14 -6.68; Cu -0.01 5.46 -6.12; Cu 0.00 5.47 6.12; Cu 0.00 0.93 8.35; Cu -0.01 0.93 -8.35; Cu 3.57 -2.44 7.26; Cu 3.57 -2.44 -7.26; Cu -3.58 -2.44 -7.26; Cu -3.58 -2.44 7.26; Cu 3.57 0.93 -8.36; Cu 3.57 0.93 8.35; Cu -3.58 0.93 -8.35; Cu -3.58 0.93 8.35; Cu 1.78 2.67 -8.94; Cu 1.78 2.68 8.94; Cu -1.80 2.68 -8.94; Cu -1.79 2.68 8.94; Cu 5.36 -0.75 -7.82; Cu 5.36 -0.74 7.82; Cu -5.37 -0.75 -7.82; Cu -5.37 -0.74 7.82; Cu 1.78 -2.98 -8.94; Cu 1.78 -2.98 8.94; Cu -1.79 -2.98 -8.94; Cu -1.79 -2.98 8.94; Cu 0.00 -4.72 8.36; Cu -0.01 -4.72 -8.35; Cu 0.00 -1.32 -9.54; Cu 0.00 -1.32 9.54; Cu 1.78 0.38 -10.07; Cu 1.78 0.38 10.07; Cu -1.79 0.38 -10.07; Cu -1.79 0.38 10.07; Cu 3.57 -1.32 9.54; Cu 3.57 -1.32 -9.54; Cu -3.58 -1.32 -9.54; Cu -3.58 -1.32 9.54; Cu -0.01 4.33 -9.55; Cu 0.00 4.34 9.55; Cu -0.01 2.11 -10.49; Cu -0.01 2.11 10.49; Cu -0.01 -3.54 -10.49; Cu -0.01 -3.54 10.49; Cu 3.57 2.11 -10.49; Cu 3.57 2.11 10.49; Cu -3.58 2.11 -10.49; Cu -3.58 2.11 10.49; Cu 5.36 0.38 -10.07; Cu 5.36 0.38 10.07; Cu -5.37 0.38 -10.07; Cu -5.37 0.38 10.07; Cu -0.01 -0.13 -11.63; Cu 1.78 -1.96 -11.63; Cu -1.79 -1.96 -11.63; Cu 3.57 -0.13 -11.63; Cu -3.58 -0.13 -11.63; Cu 1.78 3.69 -11.63; Cu -1.79 3.69 -11.63; Cu -0.01 5.53 -11.63"}, "run_times": ["relaxations with the learned potential PET-MAD, which propose the guest's sites, 3 runs (108 to 160 atoms): 131 to 386 s each on 16 vCPUs (AMD EPYC, Intel Xeon).", "r²SCAN relaxation, 14 runs (108 to 161 atoms): 86 to 605 s each on 8 vCPUs (AMD EPYC).", "r²SCAN single point, with a search for lower electronic states, in the DFT code, 2 runs (108 atoms): 354 to 361 s each on 16 vCPUs (AMD EPYC).", "PBEsol stresses of the perfect crystal, for its lattice, in the DFT code (1 atoms): 4 s on 16 vCPUs (AMD EPYC).", "PBEsol single point, with a search for lower electronic states, in the DFT code, 2 runs (108 atoms): 314 to 319 s each on 8 vCPUs (AMD EPYC).", "RPBE stresses of the perfect crystal, for its lattice, in the DFT code (1 atoms): 5 s on 16 vCPUs (AMD EPYC).", "RPBE single point, with a search for lower electronic states, in the DFT code, 2 runs (108 atoms): 337 to 466 s each on 8 vCPUs (AMD EPYC).", "r²SCAN single point, with a search for lower electronic states, in the DFT code, 9 runs (160 to 161 atoms): 50 to 94 s each on one H200.", "r²SCAN single point, with a search for lower electronic states, in the DFT code, 2 runs (160 atoms): 59 to 63 s each on one H100.", "PBEsol single point, with a search for lower electronic states, in the DFT code, 2 runs (160 atoms): 26 to 31 s each on one H100.", "RPBE single point, with a search for lower electronic states, in the DFT code, 4 runs (160 to 161 atoms): 26 to 39 s each on one H200.", "r²SCAN relaxation, 4 runs (160 to 161 atoms): 131 to 147 s each on 16 vCPUs (AMD EPYC).", "r²SCAN relaxation (160 atoms): 15 s on one H200.", "PBEsol single point, with a search for lower electronic states, in the DFT code, 2 runs (160 to 161 atoms): 30 to 31 s each on one H200.", "PBEsol single point, with a search for lower electronic states, in the DFT code (160 atoms): 970 s on 16 vCPUs (AMD EPYC).", "RPBE single point, with a search for lower electronic states, in the DFT code (160 atoms): 917 s on 16 vCPUs (AMD EPYC)."]}